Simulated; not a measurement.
{"formula": "Zr4Rh12P", "space_group": "Im-3m", "property": "orbital make-up of the electronic states", "method": {"name": "r²SCAN, with Löwdin's projections of the states", "program": "our DFT code", "known_error": "In our tests on 61 crystals, our DFT code and VASP agreed within 0.05 eV on a centre and 1 point on a share nine times in ten, but another choice of orbitals often changes a share by 10 to 60% of itself, and typically moves a centre by 0.1 eV, or by 0.3 for an early metal's d and 0.7 for a metal's p."}, "notes": ["Our DFT code projects the states on free atoms' orbitals, made orthogonal by Löwdin's method, and our own script averages over energy, so counts and shares are approximate.", "A shell's centre is the mean energy of the middle 80% of its filled states, over all its element's atoms, and its marks are the means around their 10% and 90% points. Its count includes its share of the bonds, so a formally empty shell has one too.", "Energies are from the Fermi level, and states are counted down to −12 eV, or −17 for Zr 4d and P 3p. A shell may have gaps between its marks, so its centre is a mean and needn't be a level. Weight in a distant band can pull a mark far out, and the centre too.", "Densities of states are of both spins, and are converged to about 5%, except beside narrow peaks and in dips. Those at the Fermi level are averaged over about 0.1 eV, so beside a steep edge they take in its tail.", "The rest of the states lies in shells that aren't named, such as most elements' outer s, or in no orbital, as between the atoms. Most metals' empty p shells aren't projected on, so their neighbours' counts and shares take in part of that weight."], "values": {"filled_shells": {"Zr 4d": {"electrons_per_atom": 2.8, "centre_eV": -2.86, "lower_mark_eV": -4.9, "upper_mark_eV": -0.7}, "Rh 4d": {"electrons_per_atom": 8.2, "centre_eV": -2.79, "lower_mark_eV": -4.7, "upper_mark_eV": -0.9}, "P 3p": {"electrons_per_atom": 3.2, "centre_eV": -6.33, "lower_mark_eV": -7.1, "upper_mark_eV": -2.4}}, "states_at_the_fermi_level_per_eV_per_atom": 0.76, "mean_states_per_eV_per_atom_in_ranges_from_the_fermi_level": {"−1.5 to 0 eV": 1.06, "−0.3 to 0 eV": 0.71, "0 to 0.3 eV": 0.73, "0 to 1.5 eV": 0.36}, "shares_at_the_fermi_level_percent": {"Rh 4d": 80, "Zr 4d": 11, "P 3p": 1, "the rest": 9}, "states_at_the_fermi_level_per_eV_per_atom_of_its_element": {"Zr 4d": 0.35, "Rh 4d": 0.85, "P 3p": 0.067}}, "structure": {"cell": {"a": 8.028}, "sites": [["Zr", "8c", 0.25, 0.25, 0.25], ["Rh", "12d", 0.25, 0, 0.5], ["Rh", "12e", 0.2725, 0, 0], ["P", "2a", 0, 0, 0]], "relaxed_in": "r²SCAN", "starting_structure": "a guess, made by putting other elements into another crystal's structure, and relaxing or resizing it with learned potentials"}, "ground_state": {"method": "r²SCAN", "program": "our DFT code", "energy_above_hull_meV_per_atom": 0, "magnetic_order": "none"}, "notes_on_the_results": {"notes": ["Within 1.5 eV of the Fermi level the density of states, per eV and atom and averaged over about 0.1 eV, is highest (1.87) at −1.40 eV. Within 1.5 eV of the Fermi level it is lowest (0.053) at +0.95 eV."]}, "run_times": {"this_property": ["Our DFT code, r²SCAN single point with density of states (17 atoms, 6×6×6 k-mesh, 12×12×12 k-mesh for the density of states): 21 s on 16 vCPUs (Intel Xeon)."]}}